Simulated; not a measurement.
{"property": "cleavage with guests", "host": "RuAl", "host_structure": "B2", "plane": "(1 1 0)", "guest": "Fe on Al sites", "coverage": "1.99 per nm², which is 1 in 4 of the plane's own cells", "series": ["The cleavage of B2 RuAl on (1 1 0), with guests on Al sites, 1 in 4 cells", "The cleavage of B2 RuAl on (1 1 0), with Fe on Al sites"], "definition": "The guests lie in an ordered sheet at the cut. The work of separation is the energy to part the crystal at a cut, per unit area, and so is the sum of the two new faces' energies. The rigid one moves the two sides apart with no atom relaxed, and the traction is its slope with the opening. The relaxed work's change for each guest is the guest's energy on the new face less that in the crystal, which is the segregation energy in Rice and Wang's theory of embrittlement. A negative one weakens the crystal. The number of guests is fixed, as in a fast fracture, and every cell is neutral. The relaxed work takes them from their lowest form in the crystal to their lowest on a face, and the rigid one parts the crystal as it has relaxed around them. The rigid values are those of one cut. The cut one layer further along, or one that leaves the guests on the other half, can be weaker. Other defects of the same atoms in the crystal, such as an interstitial guest beside a vacancy, weren't searched, and may be lower. The z axis is the plane's normal, so a slab's upper face is (1 1 0).", "method": "r²SCAN in VASP 6.6.1 (a patched build), on 56 sites that are 14.8 Å thick, in a cell of 7.30 × 7.30 Å at 71°, with about 12.5 Å of vacuum once they're apart. The learned potential PET-MAD ranked the plane's cuts, of which r²SCAN's lowest was taken, and searched the clean faces for a reconstruction in this cell. It then relaxed the guest from the faces' outermost Al sites, and from each sort of Al site in the crystal, in 22 relaxations. r²SCAN relaxed the lowest forms, and every value and structure here is DFT's. In the crystal the plane's lattice and the cell's lean were held, and its height relaxed on the coarser mesh, so the traction at no opening isn't quite zero. The guest started from 9 and 3 μB, which VASP spreads over all its valence electrons, so that its d shell gets under half. In the guest's relaxations, the host's own atoms were given moments only on a face whose clean form has some. Proposed forms in which a layer peels off were left out, since in a metastable crystal they begin another phase. So were clean faces on which the search's heat or hard shakes had put an atom on another element's site, or sunk one metal below another, which takes diffusion. The slab's middle, with 8 of its atoms, was held as in the crystal. The rest was relaxed on 12 k-points, and the energy is on 32 k-points, with Methfessel–Paxton smearing of 0.2 eV and, where its faces differ, a dipole correction. A relaxation had that only if the slab has a gap and its two vacuum levels differ by over 1 eV. The closed cell has the same points in the plane, and its cut was opened by lengthening its third vector, with fewer points along that as it opens, which can move the curve's tail by up to 3% of the work. All values are from plane waves to 600 eV and the PAW datasets Ru_sv_GW, Al and Fe_sv_GW. Stresses were corrected for the basis's Pulay stress. Moments, parallel on each face, were tried on any d elements among the atoms that lose bonds. A magnetic state is given if it's over 4 meV lower, so where moments are just setting in, a traction can be too high by a few per cent of the peak. PBEsol, RPBE and r²SCAN+rVV10 repeated the key energies, and the traction at r²SCAN's peak, as single points on its structures, strained to their own lattices, but for r²SCAN+rVV10, which is on r²SCAN's. The other functionals had the starting moments of r²SCAN's magnetic states, and tried no others. Bader's charges are from critic2. Neighbours are listed out to 3.15 Å, or to 1.22 times the nearest one's distance if that is more, and gaps are those on the k-mesh. There is no spin–orbit coupling, zero-point motion or temperature.", "known_errors": "Values of this sort haven't been checked against measurements. In a few tests, a finer k-mesh, a thicker slab or single points in a second code, our DFT code, moved a guest's change in the relaxed work by about 0.01 eV, or under 1% of its cell's work. A harder search of 9 random cases moved none by over 0.01 eV. Those forms are included, but a face, or a guest on a site, may have a lower one too. The changes in the rigid work and the traction depend far more on the guest's form, and on how it lies to the cut: with N in AlN, two equally low forms give the first as 0.0 and −1.0 eV. ", "doubts": ["Some of these results are doubtful; see the notes after them."], "change_in_the_relaxed_work_eV_per_guest": {"r2SCAN": 0.25, "PBEsol": 0.35, "RPBE": 0.24, "r2SCAN+rVV10": 0.29}, "agreement_on_that_change": "The methods agree on the sign. They span 0.11 eV, or 39% of their mean size.", "change_in_the_relaxed_work_percent": {"r2SCAN": 1.6, "PBEsol": 2.2, "RPBE": 1.8, "r2SCAN+rVV10": 1.7}, "change_in_the_rigid_work_eV_per_guest": {"r2SCAN": 0.27, "PBEsol": 0.41, "RPBE": 0.28, "r2SCAN+rVV10": 0.32}, "change_in_the_peak_traction_percent": {"r2SCAN": -0.7, "PBEsol": 3.0, "RPBE": 2.0, "r2SCAN+rVV10": -0.3}, "agreement_on_the_traction's_change": "A method is within 1.5 percentage points of zero, so the sign is unsure. The methods span 3.7 percentage points, or 247% of their mean size.", "relaxed_work_of_separation_J_per_m2": {"with_guests": {"r2SCAN": 4.95, "PBEsol": 5.18, "RPBE": 4.2, "r2SCAN+rVV10": 5.53}, "clean": {"r2SCAN": 4.87, "PBEsol": 5.06, "RPBE": 4.12, "r2SCAN+rVV10": 5.44}}, "peak_traction_GPa": {"with_guests": {"r2SCAN": 35.1, "PBEsol": 35.9, "RPBE": 30.7, "r2SCAN+rVV10": 36.5}, "clean": {"r2SCAN": 35.3, "PBEsol": 34.9, "RPBE": 30.1, "r2SCAN+rVV10": 36.6}}, "cut": {"bonds_broken_in_the_cell": "16 Ru–Al of 2.58 Å, 8 Ru–Ru of 2.98 Å, 8 Al–Al of 2.98 Å", "outermost_atoms": "4 Ru + 4 Al on both faces", "gap_between_its_atomic_planes_ang": 2.11}, "perfect_crystal_r2SCAN": {"space_group": "Pm-3m (221)", "conventional_cell_to_which_the_indices_refer": {"a_ang": 2.981}, "atoms": [{"element": "Ru", "neighbours_ang": "8 Al at 2.582, 6 Ru at 2.981", "bader_charge_e": -2.05}, {"element": "Al", "neighbours_ang": "8 Ru at 2.582, 6 Al at 2.981", "bader_charge_e": 2.05}]}, "guest_in_the_crystal_r2SCAN": {"distance_from_the_cut's_middle_ang": 1.05, "neighbours_ang": "8 Ru at 2.557, 2 Al at 2.973, 4 Al at 2.987", "bader_charge_e": 0.53, "moment_muB": 2.86, "expansion_along_the_normal_ang": -0.01, "starts_on_the_coarser_mesh": [{"start": "one of the search's, from 9 μB on the guest", "ended": "as the one given"}, {"start": "one of the search's, from 3 μB on the guest", "energy_eV": 0.0}], "structure": {"cell_ang": [[5.962, -4.216, 0.0], [5.962, 4.216, 0.0], [0.0, -2.108, 14.745]], "atoms_ang": ["Ru 0.009 2.107 1.044", "Al -1.490 0.006 1.053", "Ru 0.004 4.222 3.154", "Al -1.490 2.110 3.158", "Ru -0.002 6.323 5.265", "Al -1.490 4.213 5.261", "Ru -0.001 8.431 7.372", "Al -1.490 6.326 7.378", "Ru 0.002 10.546 9.485", "Al -1.490 8.430 9.480", "Ru -0.016 12.649 11.605", "Al -1.490 10.533 11.585", "Ru -0.013 14.737 13.691", "Ru 2.997 2.106 1.034", "Al 1.490 -0.002 1.048", "Ru 2.978 4.210 3.153", "Al 1.480 2.108 3.164", "Ru 2.982 6.324 5.267", "Al 1.490 4.216 5.267", "Ru 2.983 8.432 7.373", "Al 1.490 6.324 7.372", "Ru 2.977 10.533 9.485", "Al 1.480 8.431 9.475", "Ru 2.972 12.648 11.595", "Al 1.490 10.541 11.591", "Ru 2.994 14.773 13.693", "Al 1.483 12.647 13.692", "Ru 5.946 2.106 1.034", "Al 4.471 -0.009 1.057", "Ru 5.964 4.210 3.153", "Al 4.471 2.106 3.154", "Ru 5.961 6.324 5.267", "Al 4.471 4.218 5.260", "Ru 5.960 8.432 7.373", "Al 4.471 6.322 7.379", "Ru 5.966 10.533 9.485", "Al 4.471 8.433 9.485", "Ru 5.971 12.648 11.595", "Al 4.471 10.549 11.582", "Ru 5.948 14.773 13.693", "Al 4.471 12.647 13.692", "Ru 8.934 2.107 1.044", "Al 7.453 -0.002 1.048", "Ru 8.939 4.222 3.154", "Al 7.463 2.108 3.164", "Ru 8.945 6.323 5.265", "Al 7.452 4.216 5.267", "Ru 8.944 8.431 7.372", "Al 7.452 6.324 7.372", "Ru 8.940 10.546 9.485", "Al 7.463 8.431 9.475", "Ru 8.959 12.649 11.605", "Al 7.453 10.541 11.591", "Ru 8.956 14.737 13.691", "Al 7.460 12.647 13.692", "Fe -1.490 12.647 13.692"]}}, "guest_on_a_face_r2SCAN": {"face": "upper", "height_over_the_host's_outermost_atom_ang": -0.07, "neighbours_ang": "2 Ru at 2.494, 4 Ru at 2.572, 2 Al at 2.940, 2 Al at 2.968", "bader_charge_e": 0.46, "moment_muB": 3.13, "work_function_eV": 4.8, "moment_muB_per_cell": 6.02, "starts_on_the_coarser_mesh": [{"start": "one of the search's, from 9 μB on the guest", "ended": "as the one given"}, {"start": "one of the search's, from 3 μB on the guest", "energy_eV": 0.0}], "structure": {"cell_ang": [[5.962, -4.216, 0.0], [5.962, 4.216, 0.0], [0.0, 0.0, 25.1]], "atoms_ang": ["Ru -0.001 2.107 6.253", "Al -1.490 -0.001 6.297", "Ru 0.000 4.215 8.374", "Al -1.490 2.107 8.353", "Ru 0.001 6.321 10.458", "Al -1.490 4.215 10.467", "Ru 0.000 8.431 12.574", "Al -1.490 6.323 12.574", "Ru 0.001 10.545 14.684", "Al -1.490 8.431 14.681", "Ru -0.006 12.646 16.809", "Al -1.490 10.527 16.775", "Ru -0.012 14.751 18.875", "Ru 2.983 2.107 6.253", "Al 1.490 -0.001 6.296", "Ru 2.981 4.215 8.374", "Al 1.491 2.107 8.352", "Ru 2.981 6.324 10.458", "Al 1.492 4.215 10.467", "Ru 2.981 8.431 12.574", "Al 1.491 6.323 12.574", "Ru 2.981 10.532 14.684", "Al 1.485 8.431 14.679", "Ru 2.972 12.646 16.778", "Al 1.491 10.538 16.779", "Ru 2.994 14.758 18.875", "Al 1.477 12.646 18.887", "Ru 5.961 2.107 6.253", "Al 4.472 -0.001 6.297", "Ru 5.963 4.215 8.374", "Al 4.472 2.107 8.353", "Ru 5.963 6.324 10.458", "Al 4.472 4.215 10.465", "Ru 5.962 8.431 12.574", "Al 4.472 6.323 12.574", "Ru 5.963 10.532 14.684", "Al 4.472 8.431 14.691", "Ru 5.971 12.646 16.778", "Al 4.472 10.550 16.775", "Ru 5.950 14.758 18.875", "Al 4.472 12.646 18.845", "Ru 8.945 2.107 6.253", "Al 7.454 -0.001 6.296", "Ru 8.943 4.215 8.374", "Al 7.453 2.107 8.352", "Ru 8.943 6.321 10.458", "Al 7.451 4.215 10.467", "Ru 8.943 8.431 12.574", "Al 7.453 6.323 12.574", "Ru 8.943 10.545 14.684", "Al 7.459 8.431 14.679", "Ru 8.949 12.646 16.809", "Al 7.453 10.538 16.779", "Ru 8.956 14.751 18.875", "Al 7.467 12.646 18.887", "Fe -1.490 12.646 18.813"]}}, "clean_slab_r2SCAN": {"work_function_eV": 4.8, "moment_muB_per_cell": 2.61, "largest_move_from_the_crystal's_sites_ang": 0.04}, "rigid_opening_with_guests_r2SCAN": {"columns": ["opening_ang", "energy_J_per_m2", "traction_GPa", "largest_moment_muB"], "rows": ["0 | 0.0 | 0.04 | 2.86", "0.25 | 0.396 | 27.5 | 3.01", "0.45 | 1.03 | 34.5 | 3.1", "0.55 | 1.378 | 35.1 | 3.13", "0.65 | 1.726 | 34.6 | 3.15", "0.9 | 2.548 | 29.8 | 3.18", "1.4 | 3.708 | 17.2 | 3.18", "2.2 | 4.565 | 6.03 | 3.17", "apart | 4.961 | – | 3.16"]}, "rigid_opening_clean_r2SCAN": {"columns": ["opening_ang", "energy_J_per_m2", "traction_GPa", "largest_moment_muB"], "rows": ["0 | 0.0 | 0.04 | –", "0.25 | 0.389 | 27.1 | –", "0.45 | 1.019 | 34.6 | –", "0.53 | 1.299 | 35.3 | –", "0.65 | 1.712 | 34.2 | 0.27", "0.9 | 2.511 | 29.4 | 0.34", "1.4 | 3.653 | 16.9 | 0.35", "2.2 | 4.492 | 5.88 | 0.33", "apart | 4.876 | – | 0.32"]}, "notes_on_the_results": {"doubts": ["From either of two starts, a single point for PBEsol's value kept under half the moments of the state that it repeats, so it may be another magnetic state's.", "From either of two starts, a single point for RPBE's value kept under half the moments of the state that it repeats, so it may be another magnetic state's.", "A trial of moments didn't converge, so a lower magnetic state may have been missed.", "r²SCAN gave the host's atoms at the faces moments of up to 0.43 μB, though the crystal isn't a magnet. It tends to overstate metals' magnetism."]}, "run_times": ["r²SCAN relaxation of the crystal, in VASP (2 atoms): 242 s on 16 vCPUs (AMD EPYC).", "a search of cuts and their faces on the learned potential PET-MAD (14 atoms): 96 s on 16 vCPUs (AMD EPYC).", "r²SCAN relaxation of a slab, in VASP, 2 runs (14 atoms): 678 to 755 s each on 16 vCPUs (AMD EPYC, Intel Xeon).", "r²SCAN relaxation of a slab, from a shake, in VASP (14 atoms): 1,520 s on 16 vCPUs (AMD EPYC).", "a search of faces in a wider cell on the learned potential PET-MAD (56 atoms): 302 s on 16 vCPUs (AMD EPYC).", "r²SCAN relaxation of a slab, in VASP, 5 runs (56 atoms): 3,124 to 14,194 s each on 32 vCPUs (AMD EPYC, Intel Xeon).", "r²SCAN relaxation of a slab, from a shake, in VASP (56 atoms): 13,866 s on 32 vCPUs (AMD EPYC).", "a search of a guest's sites on the learned potential PET-MAD (56 atoms): 69 s on 16 vCPUs (AMD EPYC).", "r²SCAN single point of the closed cell, in VASP, 3 runs (56 atoms): 1,090 to 4,711 s each on 32 vCPUs (AMD EPYC).", "r²SCAN single point of a slab, in VASP, 5 runs (56 atoms): 4,129 to 16,962 s each on 32 vCPUs (AMD EPYC, Intel Xeon).", "r²SCAN single point of a partly opened cut, in VASP, 14 runs (56 atoms): 2,620 to 28,813 s each on 32 vCPUs (AMD EPYC, Intel Xeon).", "PBEsol relaxation of the crystal, in VASP (2 atoms): 28 s on 16 vCPUs (AMD EPYC).", "PBEsol single point of the closed cell, in VASP, 3 runs (56 atoms): 920 to 5,400 s each on 32 vCPUs (AMD EPYC).", "PBEsol single point of a slab, in VASP, 6 runs (56 atoms): 2,849 to 8,186 s each on 32 vCPUs (AMD EPYC, Intel Xeon).", "PBEsol single point of a partly opened cut, in VASP, 3 runs (56 atoms): 1,486 to 7,035 s each on 32 vCPUs (AMD EPYC, Intel Xeon).", "RPBE relaxation of the crystal, in VASP (2 atoms): 31 s on 16 vCPUs (AMD EPYC).", "RPBE single point of the closed cell, in VASP, 2 runs (56 atoms): 760 to 4,285 s each on 32 vCPUs (Intel Xeon).", "RPBE single point of a slab, in VASP, 6 runs (56 atoms): 4,161 to 8,772 s each on 32 vCPUs (AMD EPYC, Intel Xeon).", "RPBE single point of a partly opened cut, in VASP, 3 runs (56 atoms): 1,496 to 8,253 s each on 32 vCPUs (AMD EPYC, Intel Xeon).", "r²SCAN+rVV10 single point of the closed cell, in VASP, 2 runs (56 atoms): 1,974 to 4,837 s each on 32 vCPUs (AMD EPYC, Intel Xeon).", "r²SCAN+rVV10 single point of a slab, in VASP, 5 runs (56 atoms): 3,779 to 12,855 s each on 32 vCPUs (AMD EPYC, Intel Xeon).", "r²SCAN+rVV10 single point of a partly opened cut, in VASP, 2 runs (56 atoms): 1,692 to 8,899 s each on 32 vCPUs (AMD EPYC, Intel Xeon).", "r²SCAN relaxation of the crystal with its guest, in VASP, 2 runs (56 atoms): 4,222 to 5,001 s each on 32 vCPUs (AMD EPYC)."]}